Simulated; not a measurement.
{"material": "I4₁md NbP(103) on I-42d CuInS₂(101)", "family": "metals on semiconductors and insulators", "design": {"substrate": "CuInS2", "film": "NbP", "fit": 1}, "method": "One abrupt interface between two stoichiometric slabs in vacuum, at 0 K, with the film strained to the substrate. Each crystal was relaxed beforehand in r²SCAN+rVV10 in VASP. The learned potential PET-MAD ranked its faces and endings, and with D3 chose the arrangement, and but for a ferromagnet set the film's thinning and inner displacements and each slab's far face, which DFT holds as they are. r²SCAN+rVV10 in our DFT code (PAW, 480 eV, dipole correction) relaxed up to 6 Å on each side of the interface, and the same atoms of each slab alone, for up to three pairs of endings. The values are those of the pair with the highest work of separation less what its two cuts cost in the potential. Band edges are those of the unstrained bulk crystals in HSE06, plus any spin–orbit shift from r²SCAN in VASP, lined up by the atoms' potentials in each slab's middle, and followed to the interface along any field there.", "check_against_measurements": {"summary": "The barriers were compared with published measurements on 249 pairs, whatever face was measured and with a pair's two barriers related by its measured gap, and were 0.45 eV off for electrons and 0.53 for holes (root mean square), with the largest misses on wide gaps. Their differences between two substrates under one metal beat predicting none, though for electrons only narrowly without the gaps of over 5 eV, but those between two metals on one substrate didn't: they were 0.44 eV off against 0.38, though 70% of those measured at 0.2 eV or more had the right sign. The works were compared with those of 62 pairs, mostly from liquid drops on ceramics or glass and then raised by 28% (the median by which the solid metals' calculated surface energies exceed their liquids' measured surface tensions), and were 0.76 J/m² too high on average, most of all on nitrides, SiC and diamond, and their differences were worse than predicting none (1.04 against 0.54 J/m²). The dipole is unchecked. Where two metals' barriers were calculated to differ by 0.65 eV or more, the measured difference was typically a third of that, so a ranking of metals is the calculation's, and may not hold in real contacts. The 25 electron barriers that were calculated at 0.6 eV or less, with 1.5 eV or more for holes, were 0.5 eV too low on average. About a fifth of the library was added after this comparison: most of its magnets, ordered alloys and semimetals, every crystal of over 24 atoms, and those with Pr, Nd or a noble gas. Eleven electron barriers with those metals, seven of them Cr's, were then 0.77 eV off, or 0.43 without Cr on BN, which was 2.2 eV too low. Three more were stopped unfinished.", "properties": {"electron barrier": {"bar": "missed, with an error in a change of substrate of 0.63 eV, against a bar of 0.40 and 1.31 for predicting no change", "least_change_taken_as_resolved": "0.65 eV"}, "hole barrier": {"bar": "missed, with an error in a change of substrate of 0.80 eV, against a bar of 0.40 and 1.71 for predicting no change", "least_change_taken_as_resolved": "0.8 eV"}}, "failed": {"a barrier's change between two metals on one substrate": "an error of 0.44 eV, against a bar of 0.40 and 0.38 for predicting no change", "work of separation": "an error in a change of 1.04 J/m², against a bar of 0.45 and 0.54 for predicting no change"}}, "warnings": ["Nothing tests whether the two crystals would react, or whether this interface could be grown. Other faces, endings or oxygen contents can give very different values."], "caution": "Some of these results are doubtful; see the notes after them.", "substrate": {"formula": "CuInS2", "space_group": "I-42d", "lattice_lengths_A": [5.497, 5.497, 11.102], "face": "(101)", "cells_in_the_ending": 1, "outer_planes_before_relaxing": "Cu, S at 0.6 Å, Cu at 1.2 Å, S at 1.7 Å", "hse06_gap_eV": 1.19, "spin_orbit_coupling_included": true, "bare_ionisation_energy_eV": 5.9, "bare_electron_affinity_eV": 4.71}, "film": {"formula": "NbP", "space_group": "I4_1md", "lattice_lengths_A": [3.334, 3.334, 11.399], "face": "(103)", "cells_in_the_ending": 1, "outer_planes_before_relaxing": "P, NbP at 0.6 Å, Nb at 1.3 Å, P at 2.5 Å", "bare_work_function_eV": 4.99}, "fit": "4 cells of NbP(103) on 3 of CuInS₂(101), with [010] along [11-1], in 102.2 Å² and 200 atoms; the film is strained by +1.7% and −0.6% in the plane and −0.4% along its normal", "values": {"electron_barrier_eV": 0.57, "hole_barrier_eV": 0.62, "work_of_separation_J_per_m2": 1.03, "shortest_distance_across_A": 2.22, "interface_dipole_eV": -0.29}, "standard_errors": {"electron_barrier_eV": 0.2, "hole_barrier_eV": 0.2}, "definitions": {"electron_barrier_eV": "The substrate's conduction edge less the Fermi level.", "hole_barrier_eV": "The Fermi level less the substrate's valence edge.", "work_of_separation_J_per_m2": "The energy to part the interface into two relaxed slabs, with the film still strained.", "shortest_distance_across_A": "The shortest distance between an atom of the substrate and one of the film.", "interface_dipole_eV": "How far joining raises the film's levels against the substrate's, from where a common vacuum level puts them.", "standard_errors": "Rough allowances for tied endings, a field in a slab or charge in r²SCAN's bands. They aren't statistical, and leave out the method's own error."}, "search": ["the learned potential PET-MAD, with D3's dispersion, relaxed 32 placings of 2 pairs of endings, and has a work of separation of 1.22 J/m² for this one", "CuInS₂ ends, before relaxing and in one cell of its face, in Cu, S at 0.6 Å, Cu at 1.2 Å, S at 1.7 Å", "NbP ends, before relaxing and in one cell of its face, in P, NbP at 0.6 Å, Nb at 1.3 Å, P at 2.5 Å"], "other_endings": ["in the same DFT with CuInS₂ ending in S, In at 0.8 Å, S at 1.4 Å, In at 2.0 Å, which ranks 0.15 J/m² behind: electron barrier 0.48 eV, hole barrier 0.71 eV, dipole −0.27 eV and work of separation 0.88 J/m²"], "bonding": "shortest distance across 2.22 Å (P–Cu, the film's atom first); contacts within 1.17 times their covalent radii and 0.7 Å of both atoms' shortest: P–Cu 9.8 per nm² at 2.22–2.76 Å, Nb–S 3.9 per nm² at 2.49–2.89 Å, Nb–Cu 3.9 per nm² at 2.68–2.88 Å, P–In 1.0 per nm² at 2.76 Å", "structure": {"cell_A": [[-2.749, 6.194, 0.0], [-13.743, -6.194, 0.0], [0.0, 0.0, 50.4]], "symbols": "S In S In S Cu S Cu S In S In S Cu S Cu S In S In S Cu S Cu S In S In S Cu S Cu S In S In S Cu S Cu S In S In S Cu S Cu S In S In S Cu S Cu S In S In S Cu S Cu S In S In S Cu S Cu S In S In S Cu S Cu S In S In S Cu S Cu S In S In S Cu S Cu S In S In S Cu S Cu S In S In S Cu S Cu S In S In S Cu S Cu Nb Nb P P Nb Nb P P Nb Nb P P Nb Nb P P Nb Nb P P Nb Nb P P Nb Nb P P Nb Nb P P Nb Nb P P Nb Nb P P Nb Nb P P Nb Nb P P Nb Nb P P Nb Nb P P Nb Nb P P Nb Nb P P Nb Nb P P Nb Nb P P Nb Nb P P Nb Nb P P", "substrate_atoms": 120, "positions_from_the_learned_potential_A": [[-1.4, -0.53, 7.29], [-7.86, 1.22, 8.58], [-6.64, 3.29, 8.49], [-5.48, -1.18, 9.16], [-9.73, 0.83, 10.07], [-5.6, 2.67, 10.43], [-4.26, 4.46, 11.08], [-8.23, 0.12, 11.68], [-6.89, 1.92, 12.19], [-5.5, -2.34, 12.94], [-3.96, -0.49, 13.55], [-5.5, 1.36, 14.17], [-4.12, 3.29, 14.93], [-2.75, -1.12, 15.4], [-7.03, 0.73, 16.02], [-8.25, 2.58, 16.63], [-4.12, -1.83, 17.1], [-5.5, 0.1, 17.86], [-9.46, 1.95, 18.48], [-5.5, 3.8, 19.09], [-1.37, -0.47, 19.85], [-8.25, 1.32, 20.33], [-7.03, 3.17, 20.94], [-5.5, -1.17, 21.56], [-9.62, 0.61, 22.03], [-5.5, 2.54, 22.79], [-3.96, 4.39, 23.4], [-8.25, 0.05, 24.02], [-6.87, 1.97, 24.78], [-5.5, -2.44, 25.25], [-4.28, -0.59, 25.87], [-5.31, 1.4, 26.4], [-9.67, 3.02, 26.86], [-5.4, 4.98, 27.71], [-6.74, 0.76, 28.04], [-8.18, 2.55, 28.83], [-4.56, -1.35, 29.32], [-11.22, 0.02, 30.27], [-9.84, 2.01, 30.54], [-6.19, 3.95, 30.94], [-12.39, -0.53, 7.29], [-2.36, 1.22, 8.58], [-14.88, -2.91, 8.49], [-2.73, 5.02, 9.16], [-4.23, 0.83, 10.07], [-13.85, -3.52, 10.43], [-12.51, -1.73, 11.08], [-2.73, 0.12, 11.68], [-1.39, 1.92, 12.19], [-2.75, 3.85, 12.94], [-14.96, -0.49, 13.55], [-13.74, -4.83, 14.17], [-12.37, -2.91, 14.93], [-13.74, -1.12, 15.4], [-1.53, 0.73, 16.02], [-2.75, 2.58, 16.63], [-15.12, -1.83, 17.1], [-13.74, -6.1, 17.86], [-3.96, 1.95, 18.48], [-13.74, -2.39, 19.09], [-12.37, -0.47, 19.85], [-2.75, 1.32, 20.33], [-1.53, 3.17, 20.94], [-2.75, 5.02, 21.56], [-4.12, 0.61, 22.03], [-13.74, -3.66, 22.79], [-12.21, -1.81, 23.4], [-2.75, 0.05, 24.02], [-1.37, 1.97, 24.78], [-2.75, 3.76, 25.25], [-15.28, -0.59, 25.87], [-13.81, -4.97, 26.65], [-3.94, 3.05, 27.15], [-13.8, -1.29, 27.73], [-1.16, 0.58, 28.63], [-2.91, 2.22, 29.51], [-15.19, -1.81, 29.7], [-6.37, 0.13, 31.48], [-5.43, 1.91, 30.45], [-13.93, -1.46, 31.52], [-6.89, -0.53, 7.29], [-13.35, 1.22, 8.58], [-9.38, -2.91, 8.49], [-10.98, -1.18, 9.16], [-12.48, -5.37, 10.07], [-8.35, -3.52, 10.43], [-7.01, -1.73, 11.08], [-13.72, 0.12, 11.68], [-9.63, -4.27, 12.19], [-10.99, -2.34, 12.94], [-9.46, -0.49, 13.55], [-10.99, 1.36, 14.17], [-6.87, -2.91, 14.93], [-8.25, -1.12, 15.4], [-12.53, 0.73, 16.02], [-10.99, -3.61, 16.63], [-9.62, -1.83, 17.1], [-10.99, 0.1, 17.86], [-12.21, -4.24, 18.48], [-8.25, -2.39, 19.09], [-6.87, -0.47, 19.85], [-10.99, -4.88, 20.33], [-9.78, -3.02, 20.94], [-10.99, -1.17, 21.56], [-15.12, 0.61, 22.03], [-8.25, -3.66, 22.79], [-6.71, -1.81, 23.4], [-13.74, 0.05, 24.02], [-9.62, -4.22, 24.78], [-10.99, -2.44, 25.25], [-9.78, -0.59, 25.87], [-11.03, 1.22, 26.49], [-12.34, -3.19, 27.03], [-8.09, -1.15, 27.54], [-12.24, 0.56, 28.31], [-10.75, -3.58, 28.94], [-9.49, -1.5, 29.52], [-3.09, 5.74, 30.68], [-11.77, -4.16, 31.09], [-7.85, -2.11, 31.05], [-2.78, 1.75, 43.04], [-5.8, 0.4, 42.64], [-15.52, -2.14, 43.11], [-4.93, 2.65, 42.28], [-14.64, -3.59, 41.03], [-3.81, 1.3, 40.35], [-6.14, 0.24, 40.28], [-2.85, 3.58, 39.7], [-6.46, 1.95, 38.45], [-1.83, 2.19, 37.83], [-4.13, 1.14, 37.82], [-7.07, -0.19, 37.19], [-4.45, 2.86, 35.98], [-7.39, 1.54, 35.34], [-2.13, 2.03, 35.34], [-5.08, 0.72, 34.79], [-2.49, 3.74, 33.51], [-5.31, 2.36, 32.91], [-7.66, 1.44, 32.86], [-2.98, 1.63, 32.18], [-10.34, 0.21, 43.04], [-13.36, -1.14, 42.64], [-9.33, 2.51, 43.11], [-12.48, 1.1, 42.28], [-8.45, 1.05, 41.03], [-11.37, -0.25, 40.35], [-13.7, -1.31, 40.28], [-10.41, 2.04, 39.7], [-14.02, 0.4, 38.45], [-9.39, 0.64, 37.83], [-11.69, -0.41, 37.82], [-14.63, -1.73, 37.21], [-12.02, 1.3, 35.95], [-14.95, -0.01, 35.35], [-9.7, 0.51, 35.32], [-12.66, -0.83, 34.73], [-9.96, 2.2, 33.34], [-12.98, 0.89, 32.83], [-15.28, -0.19, 32.86], [-10.73, -0.05, 32.43], [-4.16, 4.85, 43.04], [-7.17, 3.5, 42.64], [-14.14, -5.23, 43.11], [-3.55, -0.45, 42.28], [-16.01, -0.5, 41.03], [-5.19, 4.39, 40.35], [-7.51, 3.33, 40.28], [-1.48, 0.49, 39.7], [-5.08, -1.14, 38.45], [-3.21, 5.28, 37.83], [-5.51, 4.24, 37.82], [-8.45, 2.93, 37.2], [-3.08, -0.25, 35.96], [-6.02, -1.57, 35.31], [-3.5, 5.13, 35.35], [-6.42, 3.82, 34.7], [-1.07, 0.63, 33.48], [-3.97, -0.57, 32.99], [-6.21, -1.69, 32.75], [-4.49, 4.73, 32.22], [-8.97, -2.89, 43.04], [-11.98, -4.24, 42.64], [-7.96, -0.59, 43.11], [-11.11, -1.99, 42.28], [-7.08, -2.04, 41.03], [-10.0, -3.35, 40.35], [-12.32, -4.41, 40.28], [-9.03, -1.06, 39.7], [-12.64, -2.69, 38.45], [-8.02, -2.46, 37.83], [-10.32, -3.51, 37.82], [-13.26, -4.83, 37.21], [-10.65, -1.8, 35.96], [-13.58, -3.12, 35.35], [-8.31, -2.61, 35.32], [-11.26, -3.94, 34.72], [-8.6, -0.87, 33.49], [-11.65, -2.28, 32.87], [-13.96, -3.29, 32.87], [-9.35, -3.01, 32.51]], "relaxed_positions_A": [[-1.4, -0.53, 7.29], [-7.86, 1.22, 8.58], [-6.64, 3.29, 8.49], [-5.48, -1.18, 9.16], [-9.73, 0.83, 10.07], [-5.6, 2.67, 10.43], [-4.26, 4.46, 11.08], [-8.23, 0.12, 11.68], [-6.89, 1.92, 12.19], [-5.5, -2.34, 12.94], [-3.96, -0.49, 13.55], [-5.5, 1.36, 14.17], [-4.12, 3.29, 14.93], [-2.75, -1.12, 15.4], [-7.03, 0.73, 16.02], [-8.25, 2.58, 16.63], [-4.12, -1.83, 17.1], [-5.5, 0.1, 17.86], [-9.46, 1.95, 18.48], [-5.5, 3.8, 19.09], [-1.37, -0.47, 19.85], [-8.25, 1.32, 20.33], [-7.03, 3.17, 20.94], [-5.5, -1.17, 21.56], [-9.62, 0.61, 22.03], [-5.5, 2.54, 22.79], [-3.96, 4.39, 23.4], [-8.25, 0.05, 24.02], [-6.87, 1.97, 24.78], [-5.5, -2.44, 25.25], [-4.28, -0.59, 25.87], [-5.35, 1.39, 26.4], [-9.69, 3.0, 26.83], [-5.36, 4.95, 27.65], [-6.73, 0.74, 28.07], [-8.2, 2.54, 28.78], [-4.52, -1.39, 29.26], [-11.08, 0.08, 30.23], [-9.78, 2.01, 30.57], [-6.11, 3.94, 30.86], [-12.39, -0.53, 7.29], [-2.36, 1.22, 8.58], [-14.88, -2.91, 8.49], [-2.73, 5.02, 9.16], [-4.23, 0.83, 10.07], [-13.85, -3.52, 10.43], [-12.51, -1.73, 11.08], [-2.73, 0.12, 11.68], [-1.39, 1.92, 12.19], [-2.75, 3.85, 12.94], [-14.96, -0.49, 13.55], [-13.74, -4.83, 14.17], [-12.37, -2.91, 14.93], [-13.74, -1.12, 15.4], [-1.53, 0.73, 16.02], [-2.75, 2.58, 16.63], [-15.12, -1.83, 17.1], [-13.74, -6.1, 17.86], [-3.96, 1.95, 18.48], [-13.74, -2.39, 19.09], [-12.37, -0.47, 19.85], [-2.75, 1.32, 20.33], [-1.53, 3.17, 20.94], [-2.75, 5.02, 21.56], [-4.12, 0.61, 22.03], [-13.74, -3.66, 22.79], [-12.21, -1.81, 23.4], [-2.75, 0.05, 24.02], [-1.37, 1.97, 24.78], [-2.75, 3.76, 25.25], [-15.28, -0.59, 25.87], [-13.79, -4.96, 26.64], [-3.93, 3.0, 27.16], [-13.81, -1.29, 27.73], [-1.16, 0.55, 28.63], [-2.93, 2.13, 29.52], [-15.21, -1.92, 29.68], [-6.54, 0.12, 31.54], [-5.43, 1.82, 30.53], [-14.05, -1.51, 31.55], [-6.89, -0.53, 7.29], [-13.35, 1.22, 8.58], [-9.38, -2.91, 8.49], [-10.98, -1.18, 9.16], [-12.48, -5.37, 10.07], [-8.35, -3.52, 10.43], [-7.01, -1.73, 11.08], [-13.72, 0.12, 11.68], [-9.63, -4.27, 12.19], [-10.99, -2.34, 12.94], [-9.46, -0.49, 13.55], [-10.99, 1.36, 14.17], [-6.87, -2.91, 14.93], [-8.25, -1.12, 15.4], [-12.53, 0.73, 16.02], [-10.99, -3.61, 16.63], [-9.62, -1.83, 17.1], [-10.99, 0.1, 17.86], [-12.21, -4.24, 18.48], [-8.25, -2.39, 19.09], [-6.87, -0.47, 19.85], [-10.99, -4.88, 20.33], [-9.78, -3.02, 20.94], [-10.99, -1.17, 21.56], [-15.12, 0.61, 22.03], [-8.25, -3.66, 22.79], [-6.71, -1.81, 23.4], [-13.74, 0.05, 24.02], [-9.62, -4.22, 24.78], [-10.99, -2.44, 25.25], [-9.78, -0.59, 25.87], [-11.05, 1.2, 26.49], [-12.33, -3.17, 27.04], [-8.09, -1.16, 27.52], [-12.25, 0.57, 28.33], [-10.76, -3.56, 28.97], [-9.46, -1.5, 29.53], [-3.07, 5.6, 30.67], [-11.77, -4.13, 31.14], [-7.85, -2.13, 31.08], [-2.77, 1.78, 43.11], [-5.78, 0.43, 42.71], [-15.5, -2.11, 43.18], [-4.91, 2.68, 42.35], [-14.62, -3.57, 41.1], [-3.8, 1.32, 40.42], [-6.12, 0.26, 40.35], [-2.83, 3.61, 39.77], [-6.44, 1.98, 38.52], [-1.82, 2.21, 37.9], [-4.12, 1.17, 37.89], [-7.05, -0.16, 37.26], [-4.44, 2.87, 36.04], [-7.36, 1.57, 35.41], [-2.12, 2.06, 35.4], [-5.04, 0.74, 34.8], [-2.51, 3.75, 33.55], [-5.34, 2.43, 32.94], [-7.67, 1.5, 32.94], [-2.99, 1.62, 32.22], [-10.33, 0.23, 43.11], [-13.34, -1.12, 42.71], [-9.32, 2.53, 43.18], [-12.47, 1.13, 42.35], [-8.44, 1.08, 41.1], [-11.35, -0.23, 40.42], [-13.68, -1.29, 40.35], [-10.39, 2.06, 39.77], [-14.0, 0.43, 38.52], [-9.37, 0.66, 37.9], [-11.68, -0.38, 37.89], [-14.62, -1.7, 37.28], [-12.01, 1.33, 36.01], [-14.94, 0.02, 35.41], [-9.67, 0.52, 35.37], [-12.65, -0.81, 34.81], [-9.97, 2.22, 33.44], [-12.98, 0.9, 32.9], [-15.28, -0.2, 32.93], [-10.76, -0.01, 32.43], [-4.14, 4.88, 43.11], [-7.16, 3.53, 42.71], [-14.13, -5.21, 43.18], [-3.54, -0.42, 42.35], [-16.0, -0.47, 41.1], [-5.17, 4.42, 40.42], [-7.5, 3.36, 40.35], [-1.46, 0.51, 39.77], [-5.07, -1.12, 38.52], [-3.19, 5.31, 37.9], [-5.49, 4.26, 37.89], [-8.43, 2.95, 37.26], [-3.06, -0.22, 36.03], [-6.0, -1.53, 35.35], [-3.49, 5.15, 35.4], [-6.41, 3.86, 34.79], [-1.05, 0.64, 33.54], [-3.98, -0.61, 32.98], [-6.2, -1.74, 32.76], [-4.5, 4.75, 32.25], [-8.95, -2.87, 43.11], [-11.97, -4.22, 42.71], [-7.94, -0.56, 43.18], [-11.09, -1.97, 42.35], [-7.06, -2.02, 41.1], [-9.98, -3.32, 40.42], [-12.31, -4.38, 40.35], [-9.02, -1.04, 39.77], [-12.63, -2.67, 38.52], [-8.0, -2.43, 37.9], [-10.3, -3.48, 37.89], [-13.25, -4.81, 37.29], [-10.63, -1.77, 36.02], [-13.57, -3.09, 35.42], [-8.29, -2.58, 35.38], [-11.25, -3.91, 34.81], [-8.58, -0.83, 33.52], [-11.63, -2.24, 32.93], [-13.95, -3.26, 32.96], [-9.35, -3.01, 32.55]], "largest_force_eV_per_A": 0.022}, "notes_on_the_results": {"known_limit": "The crystals have begun to react or mix, which the values include, where atoms have lost at least half of their shortest bonds to their own crystal and are bonded to the other: 2 Cu of CuInS₂ (from S to P) and 1 S of CuInS₂ (from Cu to Nb). Against measurements of liquid metals on crystals with a gap, this method's works of separation did worse than predicting no change. They are those of ideal, clean faces, and can be many times the measured ones, above all on diamond, SiC and nitrides. Where a line on other endings gives only their values, their warnings weren't printed. Such an ending may have a field, charge in its bands, next to no gap or rearranged atoms, as about half of those in a test of junctions did. Our DFT code often warns that a k-mesh, which is shifted off Γ, lacks the crystal's symmetry. For 107 bulk crystals with that warning, the HSE06 gaps were within 0.1 eV of VASP's. Its effect on the slabs is untested.", "warnings": ["The Fermi level has reached r²SCAN's own valence band, whose carriers hold it back, so the barriers are less sure. The edges are read just behind the relaxed atoms.", "The interface has rearranged, moving an atom of Cu in CuInS₂ by 1.7 Å. The work includes that, and another search could end elsewhere."]}, "run_times": ["structure search with the learned potential PET-MAD and D3 (200 atoms): 313 s on 16 vCPUs (Intel Xeon).", "r²SCAN+rVV10 potentials and edges of a bulk crystal in our DFT code (8 atoms): 5 s on 16 vCPUs (AMD EPYC).", "HSE06 band edges of a bulk crystal in our DFT code (8 atoms): 9 s on 16 vCPUs (AMD EPYC).", "r²SCAN+rVV10 relaxation of a slab in our DFT code, 5 runs (80 to 200 atoms): 115 to 1,316 s each on 16 vCPUs (AMD EPYC, Intel Xeon).", "r²SCAN+rVV10 single point of a slab in our DFT code, 2 runs (200 atoms): 301 to 363 s each on 60 vCPUs (AMD EPYC).", "r²SCAN+rVV10 single point of a slab in our DFT code, 3 runs (80 to 120 atoms): 46 to 203 s each on 16 vCPUs (AMD EPYC)."]}